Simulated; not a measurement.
{"formula": "YAgIn3", "space_group": "I4mm", "property": "Bader charges", "method": {"name": "r²SCAN, with Bader's analysis of the density", "program": "our DFT code", "known_error": "In our tests on over 100 crystals, our DFT code's and VASP's mean charges of an element differed by 0.01 e in the median, and by about 0.3 e at most, in perchlorates, where our DFT code's match a calculation with all the electrons."}, "notes": ["Sites are numbered by element in the order of the structure's list, and are given only where an element's atoms differ by 0.05 e or more.", "A Bader charge is not an oxidation state: in a salt it's usually smaller, and in an alloy it also counts how the atoms share the space.", "Our own script averages the atoms' charges, and gives any maximum of the density on a bond between two like atoms of a non-metal or metalloid to those atoms.", "Electrons between the atoms, as in an electride, count as an atom's unless the density has a maximum there."], "values": {"mean_charges_e": {"Y": 1.66, "Ag": -0.9, "In": -0.25}, "charges_of_unlike_sites_e": {"In1": -0.62, "In2": -0.07}, "mean_basin_volumes_Å3": {"Y": 19.6, "Ag": 24.7, "In": 25.7}}, "structure": {"cell": {"a": 4.426, "c": 12.4}, "sites": [["Y", "2a", 0, 0, 0], ["Ag", "2a", 0, 0, 0.3952], ["In", "2a", 0, 0, 0.6046], ["In", "4b", 0, 0.5, 0.2612]], "relaxed_in": "r²SCAN", "starting_structure": "a guess, made by putting other elements into a known structure and scaling its cell"}, "ground_state": {"method": "r²SCAN", "program": "our DFT code", "energy_above_hull_meV_per_atom": 116, "magnetic_order": "none"}, "run_times": {"this_property": ["Our DFT code, r²SCAN single point with Bader charges (5 atoms, 800 k-points): 18 s on 4 vCPUs (AMD EPYC)."]}}